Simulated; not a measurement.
{"material": "Pna2₁ MgGeN₂(010) on Fd-3m MgIn₂S₄(100)", "family": "junctions of semiconductors and insulators", "design": {"substrate": "MgIn2S4", "film": "MgGeN2", "fit": 1}, "method": "One abrupt interface between two stoichiometric slabs in vacuum, at 0 K, with the film strained to the substrate. Each crystal was relaxed beforehand in r²SCAN+rVV10 in VASP. The learned potential PET-MAD ranked its faces and endings, and with D3 chose the arrangement, and but for a ferromagnet set the film's thinning and inner displacements and each slab's far face, which DFT holds as they are. r²SCAN+rVV10 in our DFT code (PAW, 480 eV, dipole correction) relaxed up to 6 Å on each side of the interface, and the same atoms of each slab alone, for up to three pairs of endings. The values are those of the pair with the highest work of separation less what its two cuts cost in the potential. Band edges are those of the unstrained bulk crystals in HSE06, plus any spin–orbit shift from r²SCAN in VASP, lined up by the atoms' potentials in each slab's middle, and followed to the interface along any field there.", "check_against_measurements": {"summary": "The valence offsets were compared with published measurements on 103 pairs, whatever face was measured, and the conduction offsets on 40, many of them derived from measured gaps. They were 0.91 and 0.93 eV off (root mean square). Half of the valence offsets were within 0.38 eV, but 19 missed by over 1 eV, and the worst by 3.9 eV. Sorted afterwards, those with a face that is said to be made neutral by a partly filled plane, or with a warning of a field, did no better than predicting no change, and those with a gap of over 6 eV were about 1.2 eV off. The work and the dipole are unchecked. About a fifth of the library was added after this comparison: most of its magnets, ordered alloys and semimetals, every crystal of over 24 atoms, and those with Pr, Nd or a noble gas.", "properties": {"valence offset": {"bar": "missed, with a mean error in a change of 0.92 eV, against a bar of 0.35 and 1.76 for predicting no change", "least_change_taken_as_resolved": "0.95 eV"}, "conduction offset": {"bar": "missed, with a mean error in a change of 0.70 eV, against a bar of 0.35 and 1.42 for predicting no change", "least_change_taken_as_resolved": "0.95 eV"}}}, "known_limit": "An outer plane is only partly filled on MgIn₂S₄(100) (which keeps InS₂ of a plane of In₂S₄). Such a face's bare levels may be far from a real surface's, and so may the line-up where the crystals hardly bond. The comparison with measurements didn't count these among its partly filled polar planes. Where a line on other endings gives only their values, their warnings weren't printed. Such an ending may have a field, charge in its bands, next to no gap or rearranged atoms, as about half of those in a test of junctions did. Our DFT code often warns that a k-mesh, which is shifted off Γ, lacks the crystal's symmetry. For 107 bulk crystals with that warning, the HSE06 gaps were within 0.1 eV of VASP's. Its effect on the slabs is untested.", "warnings": ["Nothing tests whether the two crystals would react, or whether this interface could be grown. Other faces, endings or oxygen contents can give very different values."], "caution": "Some of these results are doubtful; see the notes after them.", "substrate": {"formula": "MgIn2S4", "space_group": "Fd-3m", "lattice_lengths_A": [10.764, 10.764, 10.764], "face": "(100)", "cells_in_the_ending": 1, "outer_planes_before_relaxing": "InS₂, Mg at 1.4 Å, In₂S₄ at 2.8 Å", "hse06_gap_eV": 2.73, "spin_orbit_coupling_included": true, "bare_ionisation_energy_eV": 7.51, "bare_electron_affinity_eV": 4.78}, "film": {"formula": "MgGeN2", "space_group": "Pna2_1", "lattice_lengths_A": [5.491, 6.593, 5.162], "face": "(010)", "cells_in_the_ending": 1, "outer_planes_before_relaxing": "MgGeN₂, MgGeN₂ at 1.8 Å", "hse06_gap_eV": 4.17, "spin_orbit_coupling_included": true, "bare_ionisation_energy_eV": 6.55, "bare_electron_affinity_eV": 2.39}, "fit": "2 cells of MgGeN₂(010) on 1 of MgIn₂S₄(100), with [101] along [011], in 57.9 Å² and 145 atoms; the film is strained by +4.3% and −2.0% in the plane and −0.4% along its normal", "values": {"valence_offset_eV": -0.0, "conduction_offset_eV": 1.44, "work_of_separation_J_per_m2": 1.15, "shortest_distance_across_A": 2.0, "interface_dipole_eV": -0.96, "alignment": "between types I and II, as the two valence edges are nearly level"}, "standard_errors": {}, "definitions": {"valence_offset_eV": "The film's valence edge less the substrate's.", "conduction_offset_eV": "The film's conduction edge less the substrate's.", "work_of_separation_J_per_m2": "The energy to part the interface into two relaxed slabs, with the film still strained.", "shortest_distance_across_A": "The shortest distance between an atom of the substrate and one of the film.", "interface_dipole_eV": "How far joining raises the film's levels against the substrate's, from where a common vacuum level puts them."}, "search": ["the learned potential PET-MAD, with D3's dispersion, relaxed 128 placings of 2 pairs of endings, and has a work of separation of 1.12 J/m² for this one", "MgIn₂S₄ ends, before relaxing and in one cell of its face, in InS₂, Mg at 1.4 Å, In₂S₄ at 2.8 Å", "MgGeN₂ ends, before relaxing and in one cell of its face, in MgGeN₂, MgGeN₂ at 1.8 Å"], "other_endings": ["in the same DFT with MgGeN₂ ending in another arrangement of the same planes, which ranks 0.10 J/m² behind: valence offset −0.47 eV, conduction offset +0.97 eV, dipole −1.38 eV and work of separation 1.01 J/m²"], "bonding": "shortest distance across 2.00 Å (N–Mg, the film's atom first); contacts within 1.17 times their covalent radii and 0.7 Å of both atoms' shortest: N–Mg 1.7 per nm² at 2.00 Å, N–In 1.7 per nm² at 2.07 Å, Ge–S 3.5 per nm² at 2.25–2.36 Å", "structure": {"cell_A": [[7.612, 0.0, 0.0], [0.0, 7.612, 0.0], [0.0, 0.0, 53.76]], "symbols": "S In S Mg S S In In S S Mg S S In In S S Mg S S In In S S Mg S S In In S S Mg S S In In S S Mg S S In In S S Mg S In S N Mg Ge N N Ge Mg N N Mg Ge N N Ge Mg N N Mg Ge N N Ge Mg N N Mg Ge N N Ge Mg N N Mg Ge N N Ge Mg N N Mg Ge N N Ge Mg N N Mg Ge N N Ge Mg N N Mg Ge N N Ge Mg N N Mg Ge N N Ge Mg N N Mg Ge N N Ge Mg N N Mg Ge N N Ge Mg N N Mg Ge N N Ge Mg N", "substrate_atoms": 49, "positions_from_the_learned_potential_A": [[5.64, 0.52, 7.27], [3.84, 1.77, 8.05], [2.02, 3.24, 7.72], [6.57, 0.06, 9.41], [3.93, 5.58, 10.16], [3.9, 1.94, 10.58], [1.96, 3.84, 10.16], [5.65, 3.88, 10.78], [7.51, 2.09, 10.53], [7.6, 5.63, 10.42], [3.84, 7.39, 11.82], [5.9, 3.85, 13.25], [1.86, 3.84, 12.91], [0.11, 5.74, 13.1], [0.07, 1.94, 13.11], [1.84, 0.02, 13.19], [5.88, 7.59, 13.19], [3.81, 3.81, 14.46], [0.0, 1.8, 15.73], [0.0, 5.81, 15.73], [5.71, -0.0, 15.81], [1.9, -0.0, 15.81], [3.81, 5.81, 15.88], [3.81, 1.8, 15.88], [7.61, 3.81, 17.15], [2.01, -0.0, 18.43], [5.61, -0.0, 18.43], [3.81, 1.9, 18.5], [3.81, 5.71, 18.5], [5.61, 3.81, 18.57], [2.01, 3.81, 18.57], [0.0, 0.0, 19.84], [3.82, 5.67, 21.16], [3.84, 2.04, 21.14], [1.93, 3.86, 21.25], [5.67, 3.88, 21.14], [7.58, 2.08, 21.08], [7.59, 5.62, 21.27], [4.09, 0.07, 22.64], [5.78, 3.8, 23.9], [1.74, 3.71, 23.82], [7.58, 5.64, 23.89], [7.59, 1.89, 23.56], [1.87, 7.57, 23.84], [6.01, 0.05, 24.18], [5.21, 3.59, 26.23], [0.48, 5.49, 26.52], [1.91, 7.58, 26.27], [3.96, 1.57, 26.5], [3.95, 1.92, 46.49], [0.83, 3.85, 46.34], [5.3, 2.94, 46.09], [7.02, 2.41, 46.22], [5.11, 4.3, 44.87], [3.45, 5.12, 44.75], [6.64, 5.74, 44.77], [2.05, 3.85, 44.63], [7.32, 2.39, 43.22], [5.41, 3.2, 43.07], [0.98, 3.78, 43.1], [3.94, 1.63, 42.98], [2.04, 3.53, 41.58], [6.69, 5.69, 41.46], [3.5, 5.11, 41.46], [5.41, 4.31, 41.34], [3.95, 1.96, 39.93], [0.95, 3.85, 39.82], [5.34, 3.23, 39.82], [6.99, 2.38, 39.7], [5.09, 4.28, 38.29], [3.44, 5.14, 38.17], [6.66, 5.75, 38.17], [2.05, 3.86, 38.06], [7.31, 2.41, 36.65], [5.4, 3.21, 36.53], [0.98, 3.79, 36.53], [3.94, 1.63, 36.41], [2.04, 3.53, 35.01], [6.69, 5.69, 34.89], [3.5, 5.11, 34.89], [5.41, 4.31, 34.77], [3.95, 1.96, 33.36], [0.95, 3.85, 33.25], [5.34, 3.23, 33.25], [6.99, 2.39, 33.13], [5.09, 4.28, 31.72], [3.44, 5.13, 31.63], [6.67, 5.74, 31.6], [2.05, 3.86, 31.53], [7.31, 2.42, 30.1], [5.41, 3.22, 29.92], [1.0, 3.78, 29.98], [3.99, 1.62, 29.87], [2.14, 3.56, 28.57], [6.63, 5.67, 28.35], [3.52, 5.0, 28.48], [5.4, 4.33, 28.08], [0.14, 5.73, 46.49], [4.64, 0.05, 46.34], [1.49, 6.74, 46.09], [3.21, 6.22, 46.22], [1.3, 0.49, 44.87], [7.25, 1.31, 44.75], [2.84, 1.93, 44.77], [5.86, 0.04, 44.63], [3.51, 6.19, 43.22], [1.6, 7.01, 43.07], [4.79, 7.59, 43.1], [0.13, 5.44, 42.98], [5.85, 7.34, 41.58], [2.89, 1.88, 41.46], [7.3, 1.3, 41.46], [1.6, 0.5, 41.34], [0.15, 5.76, 39.93], [4.76, 0.04, 39.82], [1.54, 7.04, 39.82], [3.18, 6.18, 39.7], [1.28, 0.47, 38.29], [7.24, 1.33, 38.17], [2.86, 1.94, 38.17], [5.85, 0.06, 38.06], [3.51, 6.21, 36.65], [1.59, 7.01, 36.53], [4.79, 7.59, 36.53], [0.14, 5.43, 36.41], [5.85, 7.34, 35.01], [2.89, 1.88, 34.89], [7.3, 1.3, 34.89], [1.6, 0.5, 34.77], [0.15, 5.76, 33.36], [4.76, 0.04, 33.25], [1.54, 7.04, 33.25], [3.19, 6.2, 33.13], [1.29, 0.48, 31.72], [7.24, 1.33, 31.62], [2.87, 1.95, 31.6], [5.87, 0.04, 31.52], [3.5, 6.23, 30.1], [1.58, 6.99, 29.95], [4.82, 7.58, 29.97], [0.13, 5.41, 29.83], [5.91, 7.32, 28.51], [2.86, 1.91, 28.43], [7.26, 1.18, 28.47], [1.57, 0.59, 28.23]], "relaxed_positions_A": [[5.64, 0.52, 7.27], [3.84, 1.77, 8.05], [2.02, 3.24, 7.72], [6.57, 0.06, 9.41], [3.93, 5.58, 10.16], [3.9, 1.94, 10.58], [1.96, 3.84, 10.16], [5.65, 3.88, 10.78], [7.51, 2.09, 10.53], [7.6, 5.63, 10.42], [3.84, 7.39, 11.82], [5.9, 3.85, 13.25], [1.86, 3.84, 12.91], [0.11, 5.74, 13.1], [0.07, 1.94, 13.11], [1.84, 0.02, 13.19], [5.88, 7.59, 13.19], [3.81, 3.81, 14.46], [0.0, 1.8, 15.73], [0.0, 5.81, 15.73], [5.71, 0.0, 15.81], [1.9, 0.0, 15.81], [3.81, 5.81, 15.88], [3.81, 1.8, 15.88], [7.61, 3.81, 17.15], [2.01, 0.0, 18.43], [5.61, 0.0, 18.43], [3.81, 1.9, 18.5], [3.81, 5.71, 18.5], [5.61, 3.81, 18.57], [2.01, 3.81, 18.57], [0.0, 0.0, 19.84], [3.82, 5.67, 21.15], [3.83, 2.03, 21.13], [1.92, 3.86, 21.25], [5.67, 3.87, 21.16], [7.58, 2.07, 21.08], [7.58, 5.62, 21.26], [4.07, 0.07, 22.64], [5.78, 3.8, 23.9], [1.75, 3.71, 23.81], [7.59, 5.64, 23.91], [7.61, 1.88, 23.57], [1.87, 7.56, 23.84], [6.0, 0.05, 24.16], [5.21, 3.57, 26.24], [0.48, 5.48, 26.51], [1.92, 7.56, 26.3], [3.96, 1.55, 26.51], [3.95, 1.93, 46.51], [0.84, 3.86, 46.36], [5.3, 2.94, 46.11], [7.02, 2.42, 46.24], [5.11, 4.3, 44.89], [3.45, 5.12, 44.77], [6.65, 5.74, 44.79], [2.06, 3.85, 44.65], [7.32, 2.39, 43.24], [5.41, 3.21, 43.09], [0.99, 3.79, 43.12], [3.94, 1.64, 43.0], [2.05, 3.54, 41.6], [6.7, 5.69, 41.48], [3.5, 5.11, 41.48], [5.41, 4.32, 41.36], [3.96, 1.96, 39.95], [0.96, 3.85, 39.84], [5.35, 3.24, 39.84], [6.99, 2.38, 39.72], [5.09, 4.28, 38.31], [3.44, 5.14, 38.19], [6.67, 5.76, 38.19], [2.05, 3.87, 38.08], [7.32, 2.41, 36.67], [5.4, 3.21, 36.55], [0.99, 3.79, 36.55], [3.95, 1.63, 36.43], [2.05, 3.54, 35.03], [6.7, 5.69, 34.91], [3.5, 5.11, 34.91], [5.41, 4.32, 34.79], [3.96, 1.96, 33.38], [0.96, 3.85, 33.27], [5.35, 3.24, 33.27], [7.0, 2.39, 33.15], [5.1, 4.29, 31.73], [3.44, 5.13, 31.64], [6.67, 5.75, 31.61], [2.05, 3.86, 31.54], [7.31, 2.42, 30.11], [5.41, 3.22, 29.93], [1.01, 3.78, 29.98], [3.99, 1.63, 29.88], [2.15, 3.57, 28.57], [6.63, 5.67, 28.35], [3.53, 5.02, 28.48], [5.4, 4.32, 28.08], [0.15, 5.73, 46.51], [4.64, 0.05, 46.36], [1.5, 6.75, 46.11], [3.22, 6.22, 46.24], [1.31, 0.5, 44.89], [7.26, 1.32, 44.77], [2.84, 1.94, 44.79], [5.86, 0.04, 44.65], [3.52, 6.2, 43.24], [1.61, 7.01, 43.09], [4.79, 7.59, 43.12], [0.14, 5.44, 43.0], [5.85, 7.34, 41.6], [2.89, 1.89, 41.48], [7.31, 1.31, 41.48], [1.61, 0.51, 41.36], [0.15, 5.77, 39.95], [4.76, 0.05, 39.84], [1.54, 7.04, 39.84], [3.19, 6.19, 39.72], [1.28, 0.48, 38.31], [7.25, 1.33, 38.19], [2.86, 1.95, 38.19], [5.86, 0.06, 38.08], [3.51, 6.22, 36.67], [1.6, 7.02, 36.55], [4.79, 7.6, 36.55], [0.14, 5.44, 36.43], [5.85, 7.34, 35.03], [2.89, 1.89, 34.91], [7.31, 1.31, 34.91], [1.61, 0.51, 34.79], [0.15, 5.77, 33.38], [4.76, 0.05, 33.27], [1.54, 7.04, 33.27], [3.2, 6.2, 33.15], [1.29, 0.48, 31.73], [7.24, 1.33, 31.63], [2.87, 1.95, 31.62], [5.87, 0.04, 31.53], [3.5, 6.23, 30.11], [1.58, 6.99, 29.96], [4.82, 7.58, 29.98], [0.14, 5.41, 29.83], [5.91, 7.32, 28.52], [2.86, 1.92, 28.44], [7.26, 1.19, 28.48], [1.56, 0.59, 28.24]], "largest_force_eV_per_A": 0.058}, "notes_on_the_results": {"warnings": ["The interface has rearranged, moving an atom of Mg in MgIn₂S₄ by 1.8 Å. The work includes that, and another search could end elsewhere."]}, "run_times": ["structure search with the learned potential PET-MAD and D3 (145 atoms): 626 s on 16 vCPUs (AMD EPYC).", "r²SCAN+rVV10 potentials and edges of a bulk crystal in our DFT code, 2 runs (14 to 16 atoms): 9 s each on 16 vCPUs (AMD EPYC).", "HSE06 band edges of a bulk crystal in our DFT code, 2 runs (14 to 16 atoms): 14 to 21 s each on 16 vCPUs (AMD EPYC, Intel Xeon).", "r²SCAN+rVV10 relaxation of a slab in our DFT code, 5 runs (49 to 145 atoms): 26 to 167 s each on 16 vCPUs (AMD EPYC, Intel Xeon).", "r²SCAN+rVV10 single point of a slab in our DFT code, 5 runs (49 to 145 atoms): 30 to 165 s each on 16 vCPUs (AMD EPYC)."]}